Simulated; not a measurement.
{"formula": "FrH2AsO4", "space_group": "Fdd2", "property": "Bader charges", "method": {"name": "r²SCAN, with Bader's analysis of the density", "program": "our DFT code", "known_error": "In our tests on over 100 crystals, our DFT code's and VASP's mean charges of an element differed by 0.01 e in the median, and by about 0.3 e at most, in perchlorates, where our DFT code's match a calculation with all the electrons."}, "notes": ["A Bader charge is not an oxidation state: in a salt it's usually smaller, and in an alloy it also counts how the atoms share the space.", "Our own script averages the atoms' charges, and gives any maximum of the density on a bond between two like atoms of a non-metal or metalloid to those atoms.", "The values leave out spin–orbit coupling.", "The remaining notes are on the crystal's structure and ground state.", "Nearly all the compounds of Fr from which the hull is built are copies of like elements' compounds, so a missing competing phase is likelier than usual.", "The gap in r²SCAN is typically 20 to 30% too narrow, by our tests."], "values": {"mean_charges_e": {"Fr": 0.93, "H": 0.66, "As": 2.81, "O": -1.26}, "mean_basin_volumes_Å3": {"Fr": 42.3, "H": 1.4, "As": 8.4, "O": 18.9}}, "structure": {"cell": {"a": 11.194, "b": 11.837, "c": 8.066}, "sites": [["Fr", "8a", 0, 0, 0], ["H", "16b", 0.073, 0.2067, 0.6346], ["As", "8a", 0, 0, 0.5195], ["O", "16b", 0.0247, 0.3831, 0.1279], ["O", "16b", 0.1196, 0.0242, 0.3871]], "relaxed_in": "r²SCAN", "starting_structure": "a guess, made by putting other elements into another crystal's structure, with its cell estimated from like compounds, by learned potentials and a fit to DFT's volumes"}, "ground_state": {"method": "r²SCAN", "program": "our DFT code", "energy_above_hull_meV_per_atom": 0, "magnetic_order": "none"}, "notes_on_the_results": {"notes": ["The basins leave out 3% of the cell, where the density is under 0.001 electrons per bohr³."]}, "run_times": {"this_property": ["Our DFT code, r²SCAN single point with Bader charges (16 atoms, 192 k-points): 57 s on 4 vCPUs (Intel Xeon)."]}}